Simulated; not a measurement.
{"property": "energy of slip along a plane", "host": "Cu", "host_structure": "fcc", "slip": "slip by 1/6[1 1 -2] on (1 1 1)", "series": ["The slip by 1/6[1 1 -2] on (1 1 1) in fcc crystals", "Slip in fcc Cu"], "definition": "It's the generalised stacking-fault energy: the excess over the perfect crystal, for each unit of area, as the crystal above a plane slips on that below. Its highest value is the unstable fault energy, and isn't a dislocation's Peierls barrier. On the straight path the atoms and the cell relax only along the normal. No atom relaxes along the vector, and the plane keeps its smallest cell, so a lower route may exist.", "method": "r²SCAN, with plane waves and PAW, in a leaning periodic cell of 11 atoms with no vacuum, and one slip plane in its 23 Å. The learned potential PET-MAD mapped 77 shifts, up to 0.5 Å to either side of the straight path. It found no route over 4% lower, and r²SCAN's top fell by under 2% when it was shaken and freed sideways. The plane waves faded out smoothly about a cutoff of 450 eV, with Gaussian smearing of 0.2 eV, and energies are taken to zero width. It was relaxed on 18×18×2 k-points, and its energy is on 34×34×4. The DFT code's search for lower electronic states ran on each final structure, and included magnetic ones. PBEsol, RPBE and LDA repeated the highest points and the end as single points on r²SCAN's structures, at 360, 360 and 360 eV. The structures were scaled by 0.997 for PBEsol, 1.027 for RPBE and 0.984 for LDA, which brings the pure host to that functional's own volume. There is no spin–orbit coupling, and no vibration or temperature. Neighbours are listed out to 3.08 Å, or to 1.22 times the nearest one's distance if that is more.", "known_errors": "The energy of slip hasn't been checked against measurements. Cells half as long again moved six curves' tops by 0.3% on average. A search on a wider grid, with about four times the points, found no lower unbroken path for any of 20 curves drawn at random.", "geometry_r2SCAN": {"vector_in_the_printed_cells_ang": [1.264, 0.73, 0.0], "its_length_ang": 1.46, "gap_between_the_atomic_planes_ang": 2.064}, "straight_path": {"highest_energy_mJ_per_m2": {"r2SCAN": 187, "PBEsol": 191, "RPBE": 153, "LDA": 202}, "agreement": "The methods agree on the sign. They span 49, or 27% of their mean size.", "its_share_of_the_vector": 0.53, "steepest_slope_r2SCAN_GPa": 3.8, "curve_r2SCAN": {"share_of_the_vector": [0.1, 0.2, 0.3, 0.4, 0.5, 0.53, 0.6, 0.7, 0.8, 0.9, 1.0], "energy_mJ_per_m2": [21.6, 71.0, 125, 167, 186, 187, 181, 152, 109, 67.5, 48.4], "restoring_stress_GPa": [2.73, 3.78, 3.42, 2.16, 0.48, -0.05, -1.22, -2.56, -3.1, -2.34, 0.0], "expansion_along_the_normal_ang": [0.01, 0.02, 0.04, 0.06, 0.07, 0.07, 0.06, 0.05, 0.04, 0.03, 0.02], "shortest_distance_across_the_plane_ang": ["Cu–Cu 2.50", "Cu–Cu 2.48", "Cu–Cu 2.47", "Cu–Cu 2.47", "Cu–Cu 2.47", "Cu–Cu 2.47", "Cu–Cu 2.47", "Cu–Cu 2.48", "Cu–Cu 2.48", "Cu–Cu 2.50", "Cu–Cu 2.54"]}, "at_the_highest_point_r2SCAN": {"on_the_coarser_mesh_mJ_per_m2": 204, "nearest_inequivalent_atoms": [{"element": "Cu", "height_ang": -5.19, "neighbours_ang": "12 Cu at 2.528", "bader_charge_e": 0.0}, {"element": "Cu", "height_ang": -3.13, "neighbours_ang": "12 Cu at 2.529", "bader_charge_e": 0.0}, {"element": "Cu", "height_ang": -1.06, "neighbours_ang": "2 Cu at 2.471, 9 Cu at 2.529, 1 Cu at 3.018, 1 Cu at 3.081", "bader_charge_e": 0.0}], "cell_ang": [[2.528, 0.0, 0.0], [1.264, 2.19, 0.0], [-0.594, -0.343, 22.775]], "atoms_ang": ["Cu 1.264 0.730 0.997", "Cu 2.528 1.460 3.062", "Cu 0.000 0.000 5.126", "Cu 1.264 0.730 7.191", "Cu 2.528 1.460 9.258", "Cu 0.670 0.387 11.380", "Cu 1.934 1.117 13.447", "Cu 3.198 1.847 15.512", "Cu 0.670 0.387 17.577", "Cu 1.934 1.117 19.642", "Cu 3.198 1.847 21.707"]}}, "energy_at_the_straight_path's_end_mJ_per_m2": {"r2SCAN": 48.4, "PBEsol": 45.5, "RPBE": 38.2, "LDA": 48.6}, "perfect_crystal_r2SCAN": {"space_group": "Fm-3m (225)", "unstrained_cell_to_which_the_indices_refer": {"a_ang": 3.576, "b_ang": 3.576, "c_ang": 3.576, "alpha": 90.0, "beta": 90.0, "gamma": 90.0}, "bulk_modulus_at_fixed_shape_and_sites_GPa": 162, "atoms": [{"element": "Cu", "neighbours_ang": "12 Cu at 2.528", "bader_charge_e": 0.0}]}, "run_times": ["r²SCAN relaxation of the perfect crystal, in the DFT code (1 atoms): 12 s on 8 vCPUs (AMD EPYC).", "a search of paths of slip on the learned potential PET-MAD (6 atoms): 24 s on 16 vCPUs (AMD EPYC).", "r²SCAN single points of the perfect crystal, in the DFT code (11 atoms): 170 s on 8 vCPUs (AMD EPYC).", "r²SCAN relaxations and single points along a slip, in the DFT code, 2 runs (11 atoms): 108 to 1,056 s each on 16 vCPUs (AMD EPYC).", "r²SCAN relaxations and single points along a slip, in the DFT code (11 atoms): 177 s on 32 vCPUs (AMD EPYC).", "PBEsol search for the perfect crystal's volume, in the DFT code (1 atoms): 4 s on 8 vCPUs (AMD EPYC).", "PBEsol single points on r²SCAN's structures, in the DFT code (11 atoms): 92 s on 16 vCPUs (AMD EPYC).", "RPBE search for the perfect crystal's volume, in the DFT code (1 atoms): 6 s on 8 vCPUs (AMD EPYC).", "RPBE single points on r²SCAN's structures, in the DFT code (11 atoms): 101 s on 16 vCPUs (AMD EPYC).", "LDA search for the perfect crystal's volume, in the DFT code (1 atoms): 4 s on 8 vCPUs (AMD EPYC).", "LDA single points on r²SCAN's structures, in the DFT code (11 atoms): 85 s on 16 vCPUs (AMD EPYC)."]}